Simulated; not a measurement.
{"material": "Pnma MoO₃(100) on P6₃mc GaN(11-20)", "family": "junctions of semiconductors and insulators", "design": {"substrate": "GaN", "film": "MoO3", "fit": 1}, "method": "One abrupt interface between two stoichiometric slabs in vacuum, at 0 K, with the film strained to the substrate. Indices are on the axes of each space group's standard setting. Each crystal was relaxed beforehand in r²SCAN+rVV10 in VASP. The learned potential PET-MAD ranked its faces and endings, and with D3 chose the arrangement, and but for magnetic metals and some other magnets set the film's thinning and inner displacements and each slab's far face, which DFT holds as they are. r²SCAN+rVV10 in our DFT code (PAW, 480 eV, dipole correction) relaxed up to 6 Å on each side of the interface, and the same atoms of each slab alone, for up to three pairs of endings. The values are those of the pair with the highest work of separation less the cost of its two cuts, which is the potential's less what the bare slabs gain in DFT. Band edges are those of the unstrained bulk crystals in HSE06, plus any spin–orbit shift from r²SCAN in VASP, lined up by the atoms' potentials in each slab's middle, and followed to the interface along any field there.", "check_against_measurements": {"summary": "The valence offsets were compared with published measurements on 103 pairs, whatever face was measured, and the conduction offsets on 40, many of them derived from measured gaps. They were 0.91 and 0.93 eV off (root mean square). Half of the valence offsets were within 0.38 eV, but 19 missed by over 1 eV, and the worst by 3.9 eV. Sorted afterwards, those with a face that is said to be made neutral by a partly filled plane, or with a warning of a field, did no better than predicting no change, and those with a gap of over 6 eV were about 1.2 eV off. The work and the dipole are unchecked. About a fifth of the library was added after this comparison: most of its magnets, ordered alloys and semimetals, every crystal of over 24 atoms, and those with Pr, Nd or a noble gas.", "properties": {"valence offset": {"bar": "missed, with a mean error in a change of 0.92 eV, against a bar of 0.35 and 1.76 for predicting no change", "least_change_taken_as_resolved": "0.95 eV"}, "conduction offset": {"bar": "missed, with a mean error in a change of 0.70 eV, against a bar of 0.35 and 1.42 for predicting no change", "least_change_taken_as_resolved": "0.95 eV"}}}, "warnings": ["Nothing tests how far the two crystals would react in time, or whether this interface could be grown. Other faces, endings or oxygen contents can give very different values."], "caution": "Some of these results are doubtful; see the notes after them.", "substrate": {"formula": "GaN", "space_group": "P6_3mc", "lattice_lengths_A": [3.182, 3.182, 5.183], "face": "(11-20)", "cells_in_the_ending": 1, "outer_planes_before_relaxing": "Ga₂N₂, Ga₂N₂ at 1.6 Å", "on_the_relaxed_bare_face": "each element's outermost atom lies at a depth of 0.0 Å for N and 0.2 Å for Ga", "hse06_gap_eV": 3.2, "r2scan_rvv10_gap_without_spin_orbit_coupling_eV": 2.32, "spin_orbit_coupling_included": true, "bare_ionisation_energy_eV": 6.62, "bare_electron_affinity_eV": 3.43}, "film": {"formula": "MoO3", "space_group": "Pnma", "lattice_lengths_A": [13.616, 3.687, 3.901], "face": "(100)", "cells_in_the_ending": 1, "outer_planes_before_relaxing": "O, MoO at 1.8 Å, O at 2.2 Å", "on_the_relaxed_bare_face": "each element's outermost atom lies at a depth of 0.0 Å for O and 1.7 Å for Mo", "note": "The lattice lengths are the unstrained crystal's, and the bare levels the strained film's.", "hse06_gap_eV": 3.2, "r2scan_rvv10_gap_without_spin_orbit_coupling_eV": 2.25, "spin_orbit_coupling_included": true, "bare_ionisation_energy_eV": 9.49, "bare_electron_affinity_eV": 6.28}, "fit": "2 cells of MoO₃(100) on 1 of GaN(11-20), with [01-1] along [0001], in 28.6 Å² and 96 atoms; the film is strained by +3.9% and −4.4% in the plane and −0.2% along its normal", "values": {"valence_offset_eV": -1.85, "conduction_offset_eV": -1.84, "work_of_separation_J_per_m2": 0.95, "shortest_distance_across_A": 1.96, "interface_dipole_eV": 1.02, "alignment": "staggered (type II), with the lower conduction edge in MoO₃ and the higher valence edge in GaN"}, "standard_errors": {}, "definitions": {"valence_offset_eV": "The film's valence edge less the substrate's.", "conduction_offset_eV": "The film's conduction edge less the substrate's.", "work_of_separation_J_per_m2": "The energy to part the interface into two relaxed slabs, with the film still strained.", "shortest_distance_across_A": "The shortest distance between an atom of the substrate and one of the film.", "interface_dipole_eV": "How far joining raises the film's levels against the substrate's, from where a common vacuum level puts them."}, "search": ["the learned potential PET-MAD, with D3's dispersion, relaxed 32 placings, and has a work of separation of 0.93 J/m² for this one", "GaN ends, before relaxing and in one cell of its face, in Ga₂N₂, Ga₂N₂ at 1.6 Å", "MoO₃ ends, before relaxing and in one cell of its face, in O, MoO at 1.8 Å, O at 2.2 Å"], "other_endings": [], "bonding": "shortest distance across 1.96 Å (O–Ga, the film's atom first); contacts within 1.17 times their covalent radii and 0.7 Å of both atoms' shortest: O–Ga 7.0 per nm² at 1.96 Å", "structure": {"cell_A": [[5.183, 0.0, 0.0], [0.0, 5.512, 0.0], [0.0, 0.0, 53.76]], "symbols": "Ga Ga N N Ga Ga N N Ga Ga N N Ga Ga N N Ga Ga N N Ga Ga N N Ga Ga N N Ga Ga N N Ga Ga N N Ga Ga N N Ga Ga N N Ga Ga N N O Mo O O O O Mo O O Mo O O O O Mo O O Mo O O O O Mo O O Mo O O O O Mo O O Mo O O O O Mo O O Mo O O O O Mo O", "substrate_atoms": 48, "positions_from_the_learned_potential_A": [[5.06, 0.73, 7.68], [2.46, 4.78, 7.68], [3.25, 0.93, 7.45], [0.66, 4.57, 7.45], [5.18, 3.65, 9.0], [2.59, 1.86, 9.0], [3.23, 3.68, 9.04], [0.64, 1.84, 9.04], [5.18, 0.91, 10.65], [2.59, 4.6, 10.65], [3.22, 0.93, 10.63], [0.63, 4.58, 10.63], [5.18, 3.67, 12.22], [2.59, 1.84, 12.22], [3.23, 3.67, 12.22], [0.64, 1.84, 12.22], [5.18, 0.92, 13.81], [2.59, 4.59, 13.81], [3.23, 0.92, 13.81], [0.64, 4.59, 13.81], [5.18, 3.67, 15.4], [2.59, 1.84, 15.4], [3.23, 3.67, 15.4], [0.64, 1.84, 15.4], [5.18, 0.92, 16.99], [2.59, 4.59, 16.99], [3.23, 0.92, 16.99], [0.64, 4.59, 16.99], [5.18, 3.67, 18.59], [2.59, 1.84, 18.59], [3.23, 3.67, 18.59], [0.64, 1.84, 18.59], [0.0, 0.92, 20.19], [2.59, 4.6, 20.19], [3.23, 0.92, 20.16], [0.64, 4.59, 20.16], [0.01, 3.67, 21.77], [2.6, 1.84, 21.77], [3.24, 3.68, 21.75], [0.65, 1.84, 21.74], [0.02, 0.91, 23.4], [2.61, 4.61, 23.4], [3.25, 0.91, 23.33], [0.66, 4.6, 23.34], [5.14, 3.56, 24.83], [2.54, 1.96, 24.81], [3.29, 3.67, 24.88], [0.7, 1.85, 24.87], [4.46, 0.04, 46.31], [4.38, 5.47, 44.65], [3.18, 4.21, 44.38], [0.63, 4.24, 44.16], [1.92, 2.86, 42.25], [4.54, 2.89, 42.05], [3.38, 1.59, 41.77], [3.3, 1.53, 40.1], [3.3, 4.28, 39.5], [3.37, 4.36, 37.84], [2.01, 2.83, 37.56], [4.54, 2.81, 37.34], [3.23, 4.18, 35.46], [0.57, 4.18, 35.24], [4.42, 2.62, 34.97], [4.49, 2.69, 33.3], [4.49, 5.45, 32.71], [4.41, 5.39, 31.05], [3.18, 4.13, 30.77], [0.61, 4.08, 30.49], [1.97, 2.78, 28.61], [4.6, 2.75, 28.32], [3.43, 1.44, 28.24], [3.22, 1.22, 26.55], [1.86, 2.79, 46.31], [1.79, 2.72, 44.65], [0.58, 1.45, 44.38], [3.23, 1.48, 44.16], [4.51, 0.1, 42.25], [1.95, 0.14, 42.05], [0.79, 4.34, 41.77], [0.71, 4.28, 40.1], [0.71, 1.53, 39.5], [0.78, 1.6, 37.84], [4.6, 0.07, 37.56], [1.95, 0.06, 37.34], [0.64, 1.43, 35.46], [3.16, 1.42, 35.24], [1.83, 5.38, 34.97], [1.9, 5.45, 33.3], [1.89, 2.7, 32.71], [1.82, 2.63, 31.05], [0.64, 1.32, 30.76], [3.27, 1.4, 30.49], [4.53, 5.49, 28.7], [1.98, 0.04, 28.54], [0.85, 4.25, 28.25], [0.7, 4.33, 26.53]], "relaxed_positions_A": [[5.06, 0.73, 7.68], [2.46, 4.78, 7.68], [3.25, 0.93, 7.45], [0.66, 4.57, 7.45], [5.18, 3.65, 9.0], [2.59, 1.86, 9.0], [3.23, 3.68, 9.04], [0.64, 1.84, 9.04], [5.18, 0.91, 10.65], [2.59, 4.6, 10.65], [3.22, 0.93, 10.63], [0.63, 4.58, 10.63], [5.18, 3.67, 12.22], [2.59, 1.84, 12.22], [3.23, 3.67, 12.22], [0.64, 1.84, 12.22], [5.18, 0.92, 13.81], [2.59, 4.59, 13.81], [3.23, 0.92, 13.81], [0.64, 4.59, 13.81], [5.18, 3.67, 15.4], [2.59, 1.84, 15.4], [3.23, 3.67, 15.4], [0.64, 1.84, 15.4], [5.18, 0.92, 16.99], [2.59, 4.59, 16.99], [3.23, 0.92, 16.99], [0.64, 4.59, 16.99], [5.18, 3.67, 18.59], [2.59, 1.84, 18.59], [3.23, 3.67, 18.59], [0.64, 1.84, 18.59], [-0.0, 0.92, 20.18], [2.59, 4.6, 20.18], [3.23, 0.92, 20.17], [0.64, 4.59, 20.17], [0.01, 3.67, 21.77], [2.6, 1.84, 21.76], [3.24, 3.68, 21.75], [0.64, 1.83, 21.75], [0.02, 0.91, 23.38], [2.61, 4.6, 23.38], [3.25, 0.91, 23.35], [0.66, 4.6, 23.35], [5.15, 3.58, 24.86], [2.56, 1.93, 24.84], [3.29, 3.65, 24.86], [0.7, 1.86, 24.86], [4.49, 0.05, 46.33], [4.42, 5.49, 44.67], [3.21, 4.22, 44.4], [0.67, 4.25, 44.18], [1.96, 2.87, 42.27], [4.58, 2.91, 42.07], [3.42, 1.6, 41.79], [3.34, 1.54, 40.12], [3.34, 4.3, 39.53], [3.41, 4.37, 37.86], [2.05, 2.84, 37.59], [4.58, 2.83, 37.36], [3.27, 4.2, 35.49], [0.61, 4.19, 35.26], [4.46, 2.64, 34.99], [4.53, 2.71, 33.33], [4.52, 5.47, 32.73], [4.48, 5.42, 31.07], [3.22, 4.13, 30.8], [0.63, 4.07, 30.51], [2.0, 2.76, 28.64], [4.6, 2.75, 28.33], [3.37, 1.42, 28.26], [3.22, 1.23, 26.55], [1.9, 2.81, 46.33], [1.83, 2.73, 44.67], [0.62, 1.47, 44.4], [3.26, 1.5, 44.18], [4.55, 0.12, 42.27], [1.99, 0.15, 42.07], [0.83, 4.36, 41.79], [0.75, 4.3, 40.12], [0.75, 1.54, 39.53], [0.82, 1.61, 37.86], [4.64, 0.09, 37.59], [1.99, 0.07, 37.36], [0.68, 1.44, 35.49], [3.2, 1.43, 35.26], [1.87, 5.39, 34.99], [1.93, 5.46, 33.33], [1.93, 2.71, 32.73], [1.89, 2.66, 31.07], [0.68, 1.32, 30.81], [3.29, 1.39, 30.51], [4.58, 5.52, 28.71], [2.01, -0.01, 28.53], [0.78, 4.21, 28.26], [0.69, 4.31, 26.53]], "largest_force_eV_per_A": 0.084}, "notes_on_the_results": {"warnings": ["The joined cell has next to no gap in r²SCAN, so the offsets depend on how the states there are filled."]}, "run_times": ["structure search with the learned potential PET-MAD and D3 (96 atoms): 219 s on 16 vCPUs (AMD EPYC).", "r²SCAN+rVV10 potentials and edges of a bulk crystal in our DFT code, 2 runs (4 to 16 atoms): 6 s each on 16 vCPUs (AMD EPYC, Intel Xeon).", "HSE06 band edges of a bulk crystal in our DFT code, 2 runs (4 to 16 atoms): 9 to 13 s each on 16 vCPUs (Intel Xeon).", "r²SCAN+rVV10 relaxation of a slab in our DFT code, 3 runs (48 to 96 atoms): 95 to 719 s each on 16 vCPUs (AMD EPYC, Intel Xeon).", "r²SCAN+rVV10 single point of a slab in our DFT code, 3 runs (48 to 96 atoms): 20 to 66 s each on 16 vCPUs (AMD EPYC, Intel Xeon)."]}